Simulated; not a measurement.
{"formula": "CmP3O9·3H2O", "space_group": "P-6", "property": "magnetic ordering temperature, exchange couplings and magnons", "method": {"name": "r²SCAN fit to collinear orders' energies, with a classical Monte Carlo", "program": "The DFT code and UppASD 6.0.2", "known_error": "Our tests had too few crystals with such spins to give its error."}, "notes": ["These values belong to the calculated collinear order, which may well not be the real one, and another order would have others.", "The couplings are from the energies of collinear orders, with the relaxed crystal held. 6 runs were made, in cells of up to 44 atoms. The k-meshes have 24 to 32 points.", "The Curie–Weiss temperature is much rougher than an ordering temperature, and can have the wrong sign where couplings compete.", "With the same couplings, quantum spins S would have mean-field and Curie–Weiss temperatures (S + 1)/S times as large as these classical ones.", "The remaining notes are on the crystal's structure and ground state.", "Nearly all the compounds of Cm from which the hull is built are copies of like elements' compounds, so a missing competing phase is likelier than usual.", "The gap in r²SCAN is typically 20 to 30% too narrow, by our tests.", "With spin–orbit coupling a gap in r²SCAN is usually too narrow, so it needn't be nearer the real one than the gap without.", "r²SCAN can choose the wrong magnetic order, or give one to a crystal that really has none."], "caution": "Some of these results are doubtful; see the notes after them.", "structure": {"cell": {"a": 6.646, "c": 6.091}, "sites": [["Cm", "1a", 0, 0, 0], ["H", "6l", 0.0397, 0.4899, 0.1252], ["P", "3k", 0.3841, 0.2766, 0.5], ["O", "3j", 0.0317, 0.3965, 0], ["O", "3k", 0.4764, 0.0958, 0.5], ["O", "6l", 0.2644, 0.2588, 0.2888]], "relaxed_in": "r²SCAN", "starting_structure": "a guess, made by putting other elements into another crystal's structure, with its cell estimated from like compounds, by learned potentials and a fit to DFT's volumes"}, "values": {"curie_temperature_K": null}, "ground_state": {"method": "r²SCAN", "program": "dft", "energy_above_hull_meV_per_atom": 34, "magnetic_order": "ferromagnetic", "kind_of_order_is_decided_in_this_method": false}, "notes_on_the_results": {"notes": ["Because of the f moments of Cm, none of the figures below is given as a value.", "They are fitted to E = −Σ J e·e over pairs of unit vectors, so a positive J favours parallel spins. There are 3 couplings, out to 9.0 Å, which take in those of longer bonds. They have as many terms as there are energies, so nothing tests the fit. The spins are Cm 7.0 μB, by the orders' net moments. Spin–orbit coupling is left out, and the functional describes the f moments of Cm badly, so what follows may be far from the truth. One of the orders lies 0.22 meV per spin below the calculated order.", "The chief couplings in meV, each with the first atom's number of such neighbours: Cm–Cm −0.11 (2 at 6.09 Å), 0.00 (6 at 6.65 Å), 0.00 (12 at 9.01 Å).", "All of one atom's couplings add up to: Cm −0.22 meV.", "Cooled in UppASD, the model ends in a spiral with a period of about 7.7 Å, 0.22 meV per spin below this order. In that state the Cm–Cm pairs at 6.09 Å that are parallel in this order have a mean cosine of −1.00, and the Cm–Cm pairs at 6.65 Å that are parallel in this order have a mean cosine of −0.50.", "In a classical Monte Carlo (UppASD) the cooled state orders at 0.16 K, against 0.85 K in mean field. That state isn't the collinear order that was calculated. The Curie–Weiss temperature is −0.86 K for these classical spins.", "The remaining notes are on the crystal's structure and ground state.", "The magnetic order is undecided, since the lowest states are too close to rank with confidence.", "The gap depends on the order: in r²SCAN and on the same k-points, another state, with opposed spins and no net moment, has a gap that is 0.07 eV wider."]}, "run_times": {"this_property": ["r²SCAN single point, 6 runs (44 atoms, spin-polarised): from 15 s (32 k-points) to 55 s (24 k-points) on 16 vCPUs, summing to 3.0 min.", "UppASD, classical Heisenberg Monte Carlo temperature scan with the model's ground state (1 spin and 10 couplings per cell, supercells of some thousands of spins): 38 s on 16 vCPUs (AMD EPYC).", "Together these used 57 vCPU-minutes."]}}